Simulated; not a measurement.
{"material": "Pnma SrCaSi(100) on Cmce P(010)", "family": "junctions of semiconductors and insulators", "design": {"substrate": "P", "film": "SrCaSi", "fit": 1}, "method": "One abrupt interface between two stoichiometric slabs in vacuum, at 0 K, with the film strained to the substrate. Indices are on the axes of each space group's standard setting. Each crystal was relaxed beforehand in r²SCAN+rVV10 in VASP. The learned potential PET-MAD ranked its faces and endings, and with D3 chose the arrangement, and but for magnetic metals and some other magnets set the film's thinning and inner displacements and each slab's far face, which DFT holds as they are. r²SCAN+rVV10 in our DFT code (PAW, 480 eV, dipole correction) relaxed up to 6 Å on each side of the interface, and the same atoms of each slab alone, for up to three pairs of endings. The values are those of the pair with the highest work of separation less the cost of its two cuts, which is the potential's less what the bare slabs gain in DFT. Band edges are those of the unstrained bulk crystals in HSE06, plus any spin–orbit shift from r²SCAN in VASP, lined up by the atoms' potentials in each slab's middle, and followed to the interface along any field there.", "check_against_measurements": {"summary": "The valence offsets were compared with published measurements on 103 pairs, whatever face was measured, and the conduction offsets on 40, many of them derived from measured gaps. They were 0.91 and 0.93 eV off (root mean square). Half of the valence offsets were within 0.38 eV, but 19 missed by over 1 eV, and the worst by 3.9 eV. Sorted afterwards, those with a face that is said to be made neutral by a partly filled plane, or with a warning of a field, did no better than predicting no change, and those with a gap of over 6 eV were about 1.2 eV off. The work and the dipole are unchecked. About a fifth of the library was added after this comparison: most of its magnets, ordered alloys and semimetals, every crystal of over 24 atoms, and those with Pr, Nd or a noble gas.", "properties": {"valence offset": {"bar": "missed, with a mean error in a change of 0.92 eV, against a bar of 0.35 and 1.76 for predicting no change", "least_change_taken_as_resolved": "0.95 eV"}, "conduction offset": {"bar": "missed, with a mean error in a change of 0.70 eV, against a bar of 0.35 and 1.42 for predicting no change", "least_change_taken_as_resolved": "0.95 eV"}}}, "known_limit": "Our DFT code often warns that a k-mesh, which is shifted off Γ, lacks the crystal's symmetry. For 107 bulk crystals with that warning, the HSE06 gaps were within 0.1 eV of VASP's. Its effect on the slabs is untested.", "warnings": ["Nothing tests how far the two crystals would react in time, or whether this interface could be grown. Other faces, endings or oxygen contents can give very different values."], "caution": "Some of these results are doubtful; see the notes after them.", "substrate": {"formula": "P", "space_group": "Cmce", "lattice_lengths_A": [3.287, 10.659, 4.484], "face": "(010)", "cells_in_the_ending": 1, "outer_planes_before_relaxing": "P₂, P₂ at 2.1 Å", "hse06_gap_eV": 0.39, "r2scan_rvv10_gap_without_spin_orbit_coupling_eV": 0.01, "spin_orbit_coupling_included": false, "bare_ionisation_energy_eV": 4.67, "bare_electron_affinity_eV": 4.28}, "film": {"formula": "SrCaSi", "space_group": "Pnma", "lattice_lengths_A": [8.066, 4.911, 9.105], "face": "(100)", "cells_in_the_ending": 1, "outer_planes_before_relaxing": "Sr, Ca at 1.0 Å, Si₂ at 1.8 Å, Ca at 2.7 Å", "on_the_relaxed_bare_face": "each element's outermost atom lies at a depth of 0.0 Å for Sr, 0.6 Å for Ca and 1.2 Å for Si", "note": "The lattice lengths are the unstrained crystal's, and the bare levels the strained film's.", "hse06_gap_eV": 0.84, "r2scan_rvv10_gap_without_spin_orbit_coupling_eV": 0.67, "spin_orbit_coupling_included": true, "bare_ionisation_energy_eV": 2.41, "bare_electron_affinity_eV": 1.57}, "fit": "2 cells of SrCaSi(100) on 6 of P(010), with [001] along [001], in 88.4 Å² and 192 atoms; the film is strained by +0.4% and −1.5% in the plane and +0.5% along its normal", "values": {"valence_offset_eV": 0.2, "conduction_offset_eV": 0.65, "work_of_separation_J_per_m2": 0.87, "shortest_distance_across_A": 2.93, "interface_dipole_eV": -2.06, "alignment": "staggered (type II), with the lower conduction edge in P and the higher valence edge in SrCaSi"}, "standard_errors": {"valence_offset_eV": 0.2, "conduction_offset_eV": 0.2, "interface_dipole_eV": 0.2}, "definitions": {"valence_offset_eV": "The film's valence edge less the substrate's.", "conduction_offset_eV": "The film's conduction edge less the substrate's.", "work_of_separation_J_per_m2": "The energy to part the interface into two relaxed slabs, with the film still strained.", "shortest_distance_across_A": "The shortest distance between an atom of the substrate and one of the film.", "interface_dipole_eV": "How far joining raises the film's levels against the substrate's, from where a common vacuum level puts them.", "standard_errors": "Rough allowances for tied endings, a field in a slab, charge in r²SCAN's bands or a semimetal's gap on the k-mesh. They aren't statistical, and leave out the method's own error."}, "search": ["the learned potential PET-MAD, with D3's dispersion, relaxed 32 placings, and has a work of separation of 1.12 J/m² for this one", "P ends, before relaxing and in one cell of its face, in P₂, P₂ at 2.1 Å", "SrCaSi ends, before relaxing and in one cell of its face, in Sr, Ca at 1.0 Å, Si₂ at 1.8 Å, Ca at 2.7 Å"], "other_endings": [], "bonding": "shortest distance across 2.93 Å (Sr–P, the film's atom first); contacts within 1.17 times their covalent radii and 0.7 Å of both atoms' shortest: Sr–P 6.8 per nm² at 2.93–3.26 Å, Ca–P 4.5 per nm² at 2.94–3.17 Å", "structure": {"cell_A": [[0.0, 8.967, 0.0], [-9.861, 0.0, 0.0], [0.0, 0.0, 64.0]], "symbols": "P P P P P P P P P P P P P P P P P P P P P P P P P P P P P P P P P P P P P P P P P P P P P P P P P P P P P P P P P P P P P P P P P P P P P P P P P P P P P P P P P P P P P P P P P P P P P P P P P P P P P P P P P P P P P P P P P P P P P P P P Sr Ca Si Si Ca Sr Sr Ca Si Si Ca Sr Sr Ca Si Si Ca Sr Sr Ca Si Si Ca Sr Sr Ca Si Si Ca Sr Sr Ca Si Si Ca Sr Sr Ca Si Si Ca Sr Sr Ca Si Si Ca Sr Sr Ca Si Si Ca Sr Sr Ca Si Si Ca Sr Sr Ca Si Si Ca Sr Sr Ca Si Si Ca Sr", "substrate_atoms": 120, "positions_from_the_learned_potential_A": [[-4.94, 1.89, 7.41], [-6.58, 0.44, 7.41], [-4.94, 2.67, 9.5], [-6.58, 4.14, 9.5], [-6.57, 1.85, 12.72], [-4.93, 0.39, 12.72], [-6.57, 2.63, 14.83], [-4.93, 4.1, 14.83], [-4.93, 1.85, 18.05], [-6.57, 0.39, 18.05], [-4.93, 2.63, 20.16], [-6.57, 4.1, 20.16], [-6.57, 1.85, 23.38], [-4.93, 0.39, 23.38], [-6.57, 2.63, 25.49], [-4.93, 4.1, 25.49], [-4.91, 1.77, 28.73], [-6.57, 0.32, 28.65], [-4.94, 2.47, 30.88], [-6.57, 3.94, 30.78], [-4.94, 6.38, 7.41], [-6.58, 4.92, 7.41], [-4.94, 7.16, 9.5], [-6.58, 8.62, 9.5], [-6.57, 6.34, 12.72], [-4.93, 4.87, 12.72], [-6.57, 7.11, 14.83], [-4.93, 8.58, 14.83], [-4.93, 6.34, 18.05], [-6.57, 4.87, 18.05], [-4.93, 7.11, 20.16], [-6.57, 8.58, 20.16], [-6.57, 6.34, 23.38], [-4.93, 4.87, 23.38], [-6.57, 7.11, 25.49], [-4.93, 8.58, 25.49], [-4.9, 6.19, 28.68], [-6.57, 4.75, 28.68], [-4.91, 6.98, 30.8], [-6.57, 8.44, 30.73], [-1.65, 1.89, 7.41], [-3.3, 0.44, 7.41], [-1.65, 2.67, 9.5], [-3.3, 4.14, 9.5], [-3.29, 1.85, 12.72], [-1.64, 0.39, 12.72], [-3.29, 2.63, 14.83], [-1.64, 4.1, 14.83], [-1.64, 1.85, 18.05], [-3.29, 0.39, 18.05], [-1.64, 2.63, 20.16], [-3.29, 4.1, 20.16], [-3.29, 1.85, 23.38], [-1.64, 0.39, 23.38], [-3.29, 2.63, 25.49], [-1.64, 4.1, 25.49], [-1.63, 1.74, 28.73], [-3.29, 0.29, 28.69], [-1.64, 2.47, 30.88], [-3.28, 3.95, 30.89], [-1.65, 6.38, 7.41], [-3.3, 4.92, 7.41], [-1.65, 7.16, 9.5], [-3.3, 8.62, 9.5], [-3.29, 6.34, 12.72], [-1.64, 4.87, 12.72], [-3.29, 7.11, 14.83], [-1.64, 8.58, 14.83], [-1.64, 6.34, 18.05], [-3.29, 4.87, 18.05], [-1.64, 7.11, 20.16], [-3.29, 8.58, 20.16], [-3.29, 6.34, 23.38], [-1.64, 4.87, 23.38], [-3.29, 7.11, 25.49], [-1.64, 8.58, 25.49], [-1.63, 6.13, 28.56], [-3.29, 4.69, 28.73], [-1.63, 7.03, 30.6], [-3.27, 8.48, 30.81], [-8.23, 1.89, 7.41], [-0.01, 0.44, 7.41], [-8.23, 2.67, 9.5], [-0.01, 4.14, 9.5], [0.0, 1.85, 12.72], [-8.22, 0.39, 12.72], [0.0, 2.63, 14.83], [-8.22, 4.1, 14.83], [-8.22, 1.85, 18.05], [0.0, 0.39, 18.05], [-8.22, 2.63, 20.16], [0.0, 4.1, 20.16], [0.0, 1.85, 23.38], [-8.22, 0.39, 23.38], [0.0, 2.63, 25.49], [-8.22, 4.1, 25.49], [-8.22, 1.77, 28.72], [-9.84, 0.3, 28.69], [-8.2, 2.47, 30.88], [-9.86, 3.95, 30.9], [-8.23, 6.38, 7.41], [-0.01, 4.92, 7.41], [-8.23, 7.16, 9.5], [-0.01, 8.62, 9.5], [0.0, 6.34, 12.72], [-8.22, 4.87, 12.72], [0.0, 7.11, 14.83], [-8.22, 8.58, 14.83], [-8.22, 6.34, 18.05], [0.0, 4.87, 18.05], [-8.22, 7.11, 20.16], [0.0, 8.58, 20.16], [0.0, 6.34, 23.38], [-8.22, 4.87, 23.38], [0.0, 7.11, 25.49], [-8.22, 8.58, 25.49], [-8.23, 6.19, 28.69], [-9.84, 4.69, 28.73], [-8.22, 6.99, 30.8], [-9.86, 8.48, 30.81], [-9.04, 2.43, 56.59], [-9.05, 7.67, 55.96], [-1.64, 0.61, 55.35], [-9.04, 5.02, 54.74], [-1.64, 3.54, 54.19], [-1.64, 6.98, 53.23], [-9.04, 1.24, 52.85], [-9.04, 4.77, 51.76], [-1.64, 3.17, 51.14], [-9.04, 7.65, 50.84], [-1.64, 0.3, 50.16], [-1.64, 5.72, 49.14], [-9.04, 2.5, 48.79], [-9.04, 7.92, 47.77], [-1.64, 0.56, 47.09], [-9.04, 5.05, 46.79], [-1.64, 3.43, 46.11], [-1.64, 6.98, 45.09], [-9.04, 1.24, 44.74], [-9.04, 4.78, 43.71], [-1.64, 3.17, 43.03], [-9.04, 7.65, 42.73], [-1.64, 0.3, 42.06], [-1.64, 5.72, 41.03], [-9.04, 2.5, 40.68], [-9.04, 7.92, 39.66], [-1.64, 0.56, 38.98], [-9.04, 5.05, 38.68], [-1.64, 3.44, 38.04], [-1.64, 7.1, 36.83], [-9.04, 1.21, 36.46], [-9.04, 4.67, 35.63], [-1.64, 3.05, 35.14], [-9.05, 7.59, 34.63], [-1.64, 0.57, 33.38], [-1.64, 5.59, 33.19], [-4.11, 2.43, 56.59], [-4.12, 7.67, 55.96], [-6.57, 0.61, 55.35], [-4.11, 5.02, 54.74], [-6.57, 3.54, 54.19], [-6.57, 6.98, 53.23], [-4.11, 1.24, 52.85], [-4.11, 4.77, 51.76], [-6.58, 3.17, 51.14], [-4.11, 7.65, 50.84], [-6.57, 0.3, 50.16], [-6.58, 5.72, 49.14], [-4.11, 2.5, 48.79], [-4.11, 7.92, 47.77], [-6.58, 0.56, 47.09], [-4.11, 5.05, 46.79], [-6.58, 3.43, 46.11], [-6.57, 6.98, 45.09], [-4.11, 1.24, 44.74], [-4.11, 4.78, 43.71], [-6.58, 3.17, 43.03], [-4.11, 7.65, 42.73], [-6.57, 0.3, 42.06], [-6.58, 5.72, 41.03], [-4.11, 2.5, 40.68], [-4.11, 7.92, 39.66], [-6.58, 0.56, 38.98], [-4.11, 5.05, 38.68], [-6.57, 3.44, 38.05], [-6.57, 7.05, 36.86], [-4.11, 1.21, 36.46], [-4.1, 4.67, 35.63], [-6.57, 3.18, 35.13], [-4.1, 7.59, 34.63], [-6.57, 0.78, 33.41], [-6.57, 5.82, 33.21]], "relaxed_positions_A": [[-4.94, 1.89, 7.41], [-6.58, 0.44, 7.41], [-4.94, 2.67, 9.5], [-6.58, 4.14, 9.5], [-6.57, 1.85, 12.72], [-4.93, 0.39, 12.72], [-6.57, 2.63, 14.83], [-4.93, 4.1, 14.83], [-4.93, 1.85, 18.05], [-6.57, 0.39, 18.05], [-4.93, 2.63, 20.16], [-6.57, 4.1, 20.16], [-6.57, 1.85, 23.38], [-4.93, 0.39, 23.38], [-6.57, 2.63, 25.49], [-4.93, 4.1, 25.49], [-4.91, 1.79, 28.78], [-6.57, 0.34, 28.71], [-4.94, 2.47, 30.97], [-6.57, 3.96, 30.87], [-4.94, 6.38, 7.41], [-6.58, 4.92, 7.41], [-4.94, 7.16, 9.5], [-6.58, 8.62, 9.5], [-6.57, 6.34, 12.72], [-4.93, 4.87, 12.72], [-6.57, 7.11, 14.83], [-4.93, 8.58, 14.83], [-4.93, 6.34, 18.05], [-6.57, 4.87, 18.05], [-4.93, 7.11, 20.16], [-6.57, 8.58, 20.16], [-6.57, 6.34, 23.38], [-4.93, 4.87, 23.38], [-6.57, 7.11, 25.49], [-4.93, 8.58, 25.49], [-4.91, 6.18, 28.7], [-6.57, 4.74, 28.71], [-4.92, 6.98, 30.86], [-6.57, 8.46, 30.8], [-1.65, 1.89, 7.41], [-3.3, 0.44, 7.41], [-1.65, 2.67, 9.5], [-3.3, 4.14, 9.5], [-3.29, 1.85, 12.72], [-1.64, 0.39, 12.72], [-3.29, 2.63, 14.83], [-1.64, 4.1, 14.83], [-1.64, 1.85, 18.05], [-3.29, 0.39, 18.05], [-1.64, 2.63, 20.16], [-3.29, 4.1, 20.16], [-3.29, 1.85, 23.38], [-1.64, 0.39, 23.38], [-3.29, 2.63, 25.49], [-1.64, 4.1, 25.49], [-1.64, 1.75, 28.75], [-3.3, 0.3, 28.71], [-1.64, 2.46, 30.94], [-3.27, 3.96, 30.96], [-1.65, 6.38, 7.41], [-3.3, 4.92, 7.41], [-1.65, 7.16, 9.5], [-3.3, 8.62, 9.5], [-3.29, 6.34, 12.72], [-1.64, 4.87, 12.72], [-3.29, 7.11, 14.83], [-1.64, 8.58, 14.83], [-1.64, 6.34, 18.05], [-3.29, 4.87, 18.05], [-1.64, 7.11, 20.16], [-3.29, 8.58, 20.16], [-3.29, 6.34, 23.38], [-1.64, 4.87, 23.38], [-3.29, 7.11, 25.49], [-1.64, 8.58, 25.49], [-1.64, 6.12, 28.6], [-3.3, 4.67, 28.77], [-1.64, 7.0, 30.67], [-3.27, 8.47, 30.88], [-8.23, 1.89, 7.41], [-0.01, 0.44, 7.41], [-8.23, 2.67, 9.5], [-0.01, 4.14, 9.5], [0.0, 1.85, 12.72], [-8.22, 0.39, 12.72], [0.0, 2.63, 14.83], [-8.22, 4.1, 14.83], [-8.22, 1.85, 18.05], [0.0, 0.39, 18.05], [-8.22, 2.63, 20.16], [0.0, 4.1, 20.16], [0.0, 1.85, 23.38], [-8.22, 0.39, 23.38], [0.0, 2.63, 25.49], [-8.22, 4.1, 25.49], [-8.22, 1.79, 28.78], [-9.84, 0.3, 28.71], [-8.2, 2.48, 30.97], [-9.87, 3.96, 30.96], [-8.23, 6.38, 7.41], [-0.01, 4.92, 7.41], [-8.23, 7.16, 9.5], [-0.01, 8.62, 9.5], [0.0, 6.34, 12.72], [-8.22, 4.87, 12.72], [0.0, 7.11, 14.83], [-8.22, 8.58, 14.83], [-8.22, 6.34, 18.05], [0.0, 4.87, 18.05], [-8.22, 7.11, 20.16], [0.0, 8.58, 20.16], [0.0, 6.34, 23.38], [-8.22, 4.87, 23.38], [0.0, 7.11, 25.49], [-8.22, 8.58, 25.49], [-8.24, 6.18, 28.7], [-9.84, 4.67, 28.77], [-8.22, 6.98, 30.86], [-9.87, 8.47, 30.88], [-9.04, 2.48, 56.55], [-9.04, 7.72, 55.91], [-1.64, 0.66, 55.31], [-9.04, 5.07, 54.69], [-1.64, 3.58, 54.14], [-1.64, 7.03, 53.18], [-9.04, 1.29, 52.8], [-9.04, 4.82, 51.71], [-1.64, 3.22, 51.09], [-9.04, 7.7, 50.79], [-1.64, 0.35, 50.11], [-1.64, 5.77, 49.09], [-9.04, 2.55, 48.74], [-9.04, 7.97, 47.72], [-1.64, 0.61, 47.04], [-9.04, 5.1, 46.74], [-1.64, 3.48, 46.06], [-1.64, 7.03, 45.04], [-9.04, 1.29, 44.69], [-9.04, 4.83, 43.66], [-1.64, 3.22, 42.99], [-9.04, 7.7, 42.69], [-1.64, 0.35, 42.01], [-1.64, 5.77, 40.98], [-9.04, 2.55, 40.63], [-9.04, 7.97, 39.61], [-1.64, 0.61, 38.93], [-9.04, 5.1, 38.63], [-1.64, 3.47, 38.01], [-1.64, 7.09, 36.87], [-9.05, 1.23, 36.42], [-9.04, 4.69, 35.59], [-1.64, 3.07, 35.08], [-9.06, 7.61, 34.46], [-1.64, 0.56, 33.39], [-1.64, 5.61, 33.24], [-4.11, 2.48, 56.55], [-4.11, 7.72, 55.91], [-6.57, 0.66, 55.31], [-4.11, 5.07, 54.69], [-6.57, 3.58, 54.14], [-6.57, 7.03, 53.18], [-4.11, 1.29, 52.8], [-4.11, 4.82, 51.71], [-6.57, 3.22, 51.09], [-4.11, 7.7, 50.79], [-6.57, 0.35, 50.11], [-6.57, 5.77, 49.09], [-4.11, 2.55, 48.74], [-4.11, 7.97, 47.72], [-6.57, 0.61, 47.04], [-4.11, 5.1, 46.74], [-6.57, 3.48, 46.06], [-6.57, 7.03, 45.04], [-4.11, 1.29, 44.69], [-4.11, 4.83, 43.66], [-6.57, 3.22, 42.99], [-4.11, 7.7, 42.69], [-6.57, 0.35, 42.01], [-6.57, 5.77, 40.98], [-4.11, 2.55, 40.63], [-4.11, 7.97, 39.61], [-6.57, 0.61, 38.93], [-4.11, 5.1, 38.63], [-6.57, 3.46, 38.01], [-6.57, 7.05, 36.88], [-4.1, 1.23, 36.42], [-4.1, 4.69, 35.59], [-6.57, 3.21, 35.08], [-4.09, 7.61, 34.47], [-6.57, 0.78, 33.45], [-6.57, 5.86, 33.23]], "largest_force_eV_per_A": 0.026}, "notes_on_the_results": {"warnings": ["r²SCAN all but closes P's gap, so its edges are less sure.", "In r²SCAN's narrower gaps the two crystals' bands overlap, so charge that passes between them may make the offsets too small."]}, "run_times": ["structure search with the learned potential PET-MAD and D3 (192 atoms): 338 s on 16 vCPUs (AMD EPYC).", "r²SCAN+rVV10 potentials and edges of a bulk crystal in our DFT code, 2 runs (4 to 12 atoms): 6 s each on 16 vCPUs (AMD EPYC).", "HSE06 band edges of a bulk crystal in our DFT code, 2 runs (4 to 12 atoms): 7 to 9 s each on 16 vCPUs (AMD EPYC).", "r²SCAN+rVV10 relaxation of a slab in our DFT code, 3 runs (72 to 192 atoms): 75 to 795 s each on 16 vCPUs (Intel Xeon).", "r²SCAN+rVV10 single point of a slab in our DFT code, 3 runs (72 to 192 atoms): 32 to 369 s each on 16 vCPUs (AMD EPYC, Intel Xeon)."]}